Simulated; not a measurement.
{"property": "structure and energy of a dislocation's core", "host": "InP", "host_structure": "zinc-blende", "dislocation": "Frank partial of vacancy type", "burgers_vector": "1/3⟨111⟩, 3.41 Å long", "line": "⟨110⟩", "fault_plane": "{111}", "form": "In core: a bonding that the learned potential proposed, split or spread over 7 Å; P core: a bonding that the learned potential proposed, split or spread over 10 Å", "series": "The Frank partial of vacancy type by host and by form, and the dislocations of InP.", "cell": "A periodic cell of 308 atoms, 8.4 Å long along the line, has two straight dislocations of opposite sign, joined by a ribbon of intrinsic stacking fault. Each lies 18 Å from the nearest other, and the cell was strained to cancel its mean stress, except along the line. The two cores are chemically unlike, and can carry opposite charges, which shifts each one's electrostatic potential.", "method": "Plane-wave PAW DFT, at 0 K, with no vibrations or spin–orbit coupling. Every run has a cutoff of 330 eV (the middle of its fade, and below the program's default for many elements) and Gaussian smearing of 0.01 eV. r²SCAN relaxed the structures, at its own lattice. The values in HSE06 and a dielectric-dependent r²SCAN hybrid (10.3% exact exchange, which is 1/ε∞ in r²SCAN) are single points on those. Each supercell's energy follows the DFT code's search for lower electronic states, magnetic ones included. Forces are under 0.005 eV/Å on a 1×1×2 k-mesh that is shifted by a quarter step. The final energies and bands are on Γ-centred meshes, of 1×1×6 in r²SCAN, and 1×1×4 in HSE06 and the dielectric-dependent r²SCAN hybrid.", "search": "Classical potentials, fitted to other crystals of this sort or to this one, relaxed 7346 starts from elasticity, some after heating. DFT relaxed 3 of their low or well-known forms. The learned potential PET-MAD then relaxed 480 random leaps from the lowest, and DFT relaxed 4 of its other forms. Only neutral, stoichiometric cells of this period were tried.", "definition": "Energies are for each Å of one dislocation, as the mean of the two. The excess is over the same atoms in the perfect crystal, and depends on this cell. The core's energy is that less the array's anisotropic elastic energy and the fault's, such that a lone dipole of width d along x has 2 E_core + 2 K ln(d/b) + γd. So it depends on the choice of b as the core's radius. The excess volume is the cell's over the crystal's for the same atoms, at the crystal's length along the line. Forms are compared by the core's energy, with r²SCAN's elastic and fault energies in every method.", "known_errors": "This kind of calculation missed its check against measurements. Only 4 of 11 HSE06 level depths were within a factor of 1.5 (median error 61%), and those of partials in CdTe, ZnSe and GaN, which charge each other in these cells, were 680–850% too deep. r²SCAN matched 9 of 11 imaged forms, no better than guessing, missing AlN's edge and GaN's mixed core. Two spacings in CdTe were 1% and 11% too wide. Energies and bond lengths are unchecked. For the lowest forms of 12 partials and Lomer dislocations, a cell with 1.8 times the atoms changed the core's energy by 0.005 eV/Å (2%) on average, and the array's HSE06 gap by 0.05 eV (5%). Split and metallic cores can change several times as much. In 19 random cases, twice as many leaps from another seed found a lower form twice, by up to 0.015 eV/Å (4%), and once missed the first search's, by 0.07 eV/Å (12%). In 58 tests of r²SCAN, PBEsol and RPBE on small cells, these settings gave forces within 0.5% of those at 600 eV with the default cores.", "doubts": ["Some of these results are doubtful; see the notes after them."], "excess_energy_eV_per_ang": {"r²SCAN": 0.779, "HSE06": 0.789, "dielectric-dependent r²SCAN hybrid": 0.808}, "agreement": "They span 0.029 eV/Å, or 4% of their mean size.", "in_r²SCAN": {"core_energy_eV_per_ang": 0.613, "elastic_energy_eV_per_ang": 0.151, "prefactor_K_eV_per_ang": 0.29, "fault_energy_mJ_per_m2": 20, "excess_volume_ang3_per_ang": 2.1, "crystal": {"lattice_ang": {"a": 5.907}, "stiffness_GPa": {"C11": 98, "C12": 53, "C44": 46}}}, "forms": {"energy_over_r²SCAN's_lowest_form_eV_per_ang": {"In core: a bonding that the learned potential proposed, split or spread over 7 Å; P core: a bonding that the learned potential proposed, split or spread over 10 Å": {"r²SCAN": 0.0, "HSE06": 0.0, "dielectric-dependent r²SCAN hybrid": 0.0}, "In core: 5/7 ring, with every atom fourfold; P core: another bonding, which relaxed from the start '5/7 ring, with every atom fourfold' (rings as seen along the line)": {"r²SCAN": 0.079, "HSE06": 0.093, "dielectric-dependent r²SCAN hybrid": 0.087}}, "agreement": "No method puts another form more than 0.005 eV/Å below r²SCAN's lowest.", "caution": "Some of these results are doubtful; see the notes after them.", "notes_on_the_results": {"caution": ["The forms' two cores ended from 23 to 26 Å apart along x. The elastic term makes up for that only roughly: one 60° core of Si differed by 0.06 eV/Å (18%) between 17 and 21 Å."]}}, "Kohn_Sham_levels": {"about": "In eV above the perfect crystal's valence edge, as the potential at the atoms farthest from the cores places it, and at the mesh's k-points. They include the shifts from the array's strain and its fault. Where has_gap is false, bands overlap or are partly filled. bands has up to four filled and four empty ones that reach into the gap (in a magnetic cell each is one spin's), each as its lowest and highest level, its filling, and at its end nearest mid-gap its shares within 2.3 bonds of the In core and the P core (where an even spread gives 0.11).", "r²SCAN": {"crystal's_gap": 1.03, "highest_filled_level": 0.1, "lowest_empty_level": 1.04, "has_gap": true}, "HSE06": {"crystal's_gap": 1.36, "highest_filled_level": 0.13, "lowest_empty_level": 1.36, "has_gap": true, "bands": [[0.06, 0.09, 1.0, 0.07, 0.64], [0.1, 0.13, 1.0, 0.82, 0.05]]}, "dielectric-dependent r²SCAN hybrid": {"crystal's_gap": 1.5, "highest_filled_level": 0.12, "lowest_empty_level": 1.48, "has_gap": true}}, "structure_in_r²SCAN": {"about": "z is along the line, and y normal to {111}. The atoms nearest to a core are given as element, x, y and z in Å from its middle, and Löwdin charge in e (less the cell's mean). Atoms count as bonded within 1.2 times the crystal's bond, and like ones that share no unlike neighbour within 1.22 times their covalent radii's sum and 1.4 bonds (1.5 if both lack a neighbour). A core is named after the element of most of its oddly bonded atoms.", "cell_ang": [[22.07, -22.11, -2.0], [21.08, 22.11, 2.03], [0.0, 0.0, 8.35]], "In core": {"period_ang": 8.35, "in_8.35_ang_of_line": {"rings_of_3_4_5_or_7_atoms": {"5": 5, "7": 5}, "atoms_without_their_four_usual_neighbours": {"In bonded to 1 In and 2 P": 2, "In bonded to 1 In and 3 P": 4}}, "shortest_and_longest_bonds_ang": {"In–P": [2.49, 2.67], "In–In": [2.78, 2.81]}, "least_and_greatest_bond_angle_deg": [90, 146], "least_and_greatest_Voronoi_volume_percent_over_the_crystal's": [-6.0, 23.2], "electron's_potential_energy_around_it_over_the_far_atoms'_eV": 0.02, "atoms": ["In -1.12 -0.36 7.05 0.25", "In -1.14 -0.37 2.89 0.24", "P -0.73 1.97 2.12 -0.28", "P -0.72 1.99 6.31 -0.29", "In -0.03 -2.61 8.29 0.16", "In -0.04 -2.62 4.11 0.16", "In 1.70 2.44 2.80 0.16", "In 1.72 2.43 5.61 0.16", "P 1.36 -3.11 2.00 -0.30", "P 1.36 -3.12 6.18 -0.30", "In -1.95 2.88 4.22 0.30", "In -1.91 2.92 0.03 0.30", "P -3.44 -0.97 6.23 -0.32", "P -3.46 -0.97 2.07 -0.32", "P 3.75 0.95 2.07 -0.31", "P 3.76 0.94 6.27 -0.31", "In 3.63 -1.71 2.05 0.32", "In 3.64 -1.72 6.23 0.32", "In -4.61 -0.15 8.32 0.29", "In -4.63 -0.14 4.15 0.29", "P -2.14 -4.11 8.34 -0.32", "P -2.13 -4.14 4.16 -0.32"]}, "P core": {"period_ang": 8.35, "in_8.35_ang_of_line": {"rings_of_3_4_5_or_7_atoms": {"5": 8, "7": 4}, "atoms_without_their_four_usual_neighbours": {"In bonded to 5 P": 1, "P bonded to 3 In": 1, "P bonded to 3 In and 1 P": 6}}, "shortest_and_longest_bonds_ang": {"In–P": [2.5, 3.06], "P–P": [2.23, 2.26]}, "least_and_greatest_bond_angle_deg": [72, 144], "least_and_greatest_Voronoi_volume_percent_over_the_crystal's": [-10.6, 16.6], "electron's_potential_energy_around_it_over_the_far_atoms'_eV": -0.03, "atoms": ["In -0.65 0.43 0.30 0.29", "P 0.57 0.66 2.47 -0.37", "P 0.96 -0.90 5.36 -0.18", "P 1.12 -1.15 7.57 -0.14", "In -0.80 1.44 4.47 0.32", "P -0.11 2.30 6.99 -0.14", "P -3.13 0.02 4.25 -0.31", "P -3.20 -0.15 0.03 -0.31", "In 3.35 -0.51 4.41 0.29", "In 2.29 2.50 2.15 0.31", "In 0.96 -3.35 4.51 0.30", "In 3.50 -0.57 0.00 0.29", "In 2.42 2.72 6.43 0.30", "In 0.99 -3.58 8.25 0.28", "P 3.57 1.98 4.30 -0.31", "P 3.67 1.93 0.09 -0.31", "P -0.84 4.14 3.99 -0.33", "P -0.76 4.21 7.93 -0.15", "P -1.44 -4.11 5.20 -0.14", "In -3.49 -2.63 4.37 0.33", "P -1.45 -4.13 7.46 -0.15", "In -4.39 0.84 2.12 0.32", "In -3.57 -2.73 8.28 0.31", "In -4.41 0.90 6.29 0.32", "P 4.48 -1.33 2.23 -0.29", "P 1.87 -4.30 2.22 -0.29"]}}, "notes_on_the_results": {"doubts": ["A core is split or spread over 10 Å, so its parts lie nearer to the other dislocation than its middle does, and its energy depends on this cell more than a compact one's."]}, "run_times": ["r²SCAN relaxations of a clean dipole's atoms and cell, in the DFT code, 4 runs (308 atoms): 45 to 71 s each on one H200.", "r²SCAN single point of a clean dipole, with a search for lower electronic states, in the DFT code (308 atoms): 31 s on one H200.", "HSE06 single point of a clean dipole, with a search for lower electronic states, in the DFT code (308 atoms): 57 s on one H200.", "dielectric-dependent r²SCAN hybrid single point of a clean dipole, with a search for lower electronic states, in the DFT code (308 atoms): 66 s on one H200.", "r²SCAN relaxations of the stacking fault alone, in the DFT code (12 atoms): 72 s on 8 vCPUs (AMD EPYC).", "a search for other forms of the cores, with the learned potential PET-MAD, 3 runs (308 to 312 atoms): 381 to 792 s each on 16 vCPUs (AMD EPYC).", "r²SCAN single point of the perfect supercell, with a search for lower electronic states, in the DFT code (336 atoms): 25 s on one H200.", "HSE06 single point of the perfect supercell, with a search for lower electronic states, in the DFT code (336 atoms): 49 s on one H100.", "dielectric-dependent r²SCAN hybrid single point of the perfect supercell, with a search for lower electronic states, in the DFT code (336 atoms): 62 s on one H200.", "r²SCAN relaxations of a clean dipole's atoms and cell, in the DFT code, 2 runs (312 atoms): 50 to 76 s each on one H100."]}